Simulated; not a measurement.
{"property": "local vibrational modes of a defect", "host": "α-quartz SiO₂", "formula": "SiO2", "defect": "Mg on a site of Si paired with an interstitial H", "symbol": "Mg_Si–H_i", "charge": "-1", "space_group_of_the_host": "P3_221", "series": ["Local modes of an interstitial H paired with another defect, in α-quartz SiO₂", "Local modes of Mg_Si–H_i in α-quartz SiO₂, by charge", "Local modes of Mg_Si–H_i(-1) across hosts"], "method": "Every value is calculated by DFT, and not measured, in the plane-wave PAW program VASP 6.6.1, and is in the meta-GGA r²SCAN unless it's under another method's name. The cell has 144 sites, on the lattice of r²SCAN in our DFT code, with one mean-value k-point, a cutoff of 500 eV and the PAW files H_GW, Mg, O_GW_new and Si. Its charge has a uniform background, and its forces no correction for that. Each run began with a rough one in PBEsol, from neutral atoms, whose mismatch in charge can set off a BRMIX warning there. The form and spin that it starts from were the lowest at this charge in HSE06, in a search of many sites, shapes and spins in our DFT code, on an earlier build, in which this charge is stable for some Fermi levels. That leaves out states whose carrier spreads into the host's bands. Such a search misses a lower form in about 4% of cases. r²SCAN relaxed that start, and moved the light atom (H#1) by ±0.02 Å along three axes. The other force constants began as the perfect supercell's in r²SCAN, with guessed springs for new bonds. Those that a local mode needs were then calculated, by further moves along it, until at least 95% of it lay along calculated moves. That analysis is by our own code. To compare methods, r²SCAN, the screened hybrid HSE06 and the GGAs PBEsol and RPBE were each set to relax the defect in a cell of 72 sites with one k-point, and to move it there along the highest of those modes, up to three (only the highest of a degenerate set), allowing for a small change in their shape. All keep that one lattice. Each method's own would change its values. A stretch's anharmonic levels solve Schrödinger's equation on r²SCAN's curve along that mode alone. That leaves out its coupling to bends, rotation and the neighbours' own motion, which matters most for H between two atoms or in a strong hydrogen bond. There is no dispersion term, spin–orbit coupling, temperature or zero-point expansion of the lattice.", "lab_check": "For modes of H, r²SCAN passed a check against 43 measured lines, mostly stretches, in Si, Ge, III–V and II–VI compounds and oxides. Taking the anharmonic fundamental where one is given, it was 3.3% off on average and 12% at worst, and its changes between defects in one host were 15% off, with the right sign in all 61 that were over 3%. Ten of those stretches have only a harmonic value, which was 5% too high on average. With the same anharmonic shifts, HSE06 was about 4% off (mostly too high), PBEsol 6% (mostly too low) and RPBE 3%. Over both H and heavier atoms, 45 isotope shifts were 4.6% off. Most of the measured lines were read in abstracts, reviews and tables, and no mode in a gap of the host's bands was among them.", "known_error": "Most defects' modes in such crystals differ by under 3% between this cell and a smaller one. But among those for which the smaller was given up, as here, they differed by up to 15%, and no cell larger than this one was tried. Harder PAW files at 950 eV changed 115 defects' modes by 0.5% on average and 7% at most. Moving every atom changed three defects' by at most 0.2%. A mode near a band's edge can count as local in one cell and not in another, and one can be missed if it's weakly localised, above all in a gap, or if it lies mostly on a displaced neighbour. Under 1,000 cm⁻¹ HSE06's values, which come from its forces, are now and then rough. ", "definitions": "A local mode here lies outside the perfect crystal's phonon bands (over 1% above their top, or in a gap and 2.5% clear of them), and has at least 30% of its kinetic energy on the light atoms and their neighbours. The defect's other atoms may have modes of their own, which are given apart, and only where they were calculated and lie over 2% above the bands. The point group is that of the atoms within about 3 Å of the defect, to 0.05 Å. Modes that it makes degenerate are given as one, at their mean, since the cell's shape and its k-points can split them, and can lower the point group too. Wavenumbers are harmonic unless they're called anharmonic, and are for each element's commonest isotope. Whether a mode shows in infrared absorption or Raman scattering isn't calculated. A light atom's force constants and own wavenumbers are with every other atom held, along its three principal axes, and aren't lines of a spectrum. Its quartiles are those of the wavenumbers among which its kinetic energy along that axis is shared once all atoms move. Inside the host's bands these are rough, since they rest mostly on the perfect crystal's force constants, and are no sharp lines. A small v is a vacancy.", "notes": ["A smaller cell, of 72 sites, was tried first and given up. A light atom's bond came out 0.5% off the search's.", "PBEsol has no values, as by our test it relaxed to another structure, or put the unpaired electrons elsewhere."], "structure_in_r²SCAN": {"shape": "One Mg lies 0.38 Å from a 4-fold site of Si, with 4 O at 1.84 to 2.08 Å and 1 H at 2.24 Å. One H lies between the sites, with 1 O at 0.98 Å. Those two atoms are 2.24 Å apart.", "point_group": "C1", "atoms_Å": {"H#1": "0.000 0.000 0.000", "O#2": "-0.623 0.356 -0.669", "Mg#3": "-2.146 -0.232 0.613", "O#4": "-0.700 -0.746 1.729", "Si#5": "-0.244 1.810 -1.317"}, "largest_force_left_eV/Å": 0.008}, "electrons_in_r²SCAN": {"net_spin_μB": 0, "least_gap_within_one_spin_at_the_k_point_eV": 5.74, "energies_of_other_net_spins_above_it_unrelaxed_with_72_sites_and_one_k_point_eV": {"2 μB": 6.4}}, "top_of_the_host's_phonon_bands_in_r²SCAN": "1226 cm⁻¹, from the force constants of a perfect cell of 144 sites. Those lack the long-range field of the longest longitudinal optical waves, which may lie higher, or in a gap. Without that field a gap among the optical bands can also close, and a mode in it then isn't listed.", "local_modes": [{"r²SCAN_wavenumber_cm⁻¹": 3481, "degeneracy": 1, "lies": "184% above the host's phonon bands", "motion": "It mainly stretches O#2–H#1.", "shares_of_its_kinetic_energy": {"H#1": 0.94, "O#2": 0.06}, "moves_for_a_longest_of_1": {"H#1": "0.66 -0.37 0.65", "O#2": "-0.04 0.02 -0.04"}, "changes_of_bonds_with_those_moves": {"H#1–O#2": 1.06}, "direction_of_H#1's_move": "49° from the c axis", "isotopes_in_r²SCAN": [{"change": "D in place of H at H#1", "wavenumber_cm⁻¹": 2534, "shift_cm⁻¹": -946.9, "ratio_of_H's_to_D's": 1.374}, {"change": "¹⁸O in place of ¹⁶O at O#2", "wavenumber_cm⁻¹": 3470, "shift_cm⁻¹": -11.2}], "anharmonic_in_r²SCAN": {"fundamental_cm⁻¹": 3294, "change_from_the_harmonic_%": -5.4, "first_overtone_cm⁻¹": 6396, "fundamental_with_D_cm⁻¹": 2436, "ratio_of_H's_to_D's": 1.352, "change_in_O#2–H#1_in_Å_and_energy_in_eV": ["-0.257 2.852", "-0.129 0.485", "0.000 0.000", "0.129 0.260", "0.257 0.786", "0.386 1.359", "0.514 1.887"], "notes": ["Of the terms that are left out, the neighbours' giving way to its mean pull would by itself lower it by roughly 3%."]}, "by_method_with_72_sites_and_one_k_point_cm⁻¹": {"r²SCAN": 3613, "HSE06": 3680, "RPBE": 3548}, "methods'_range_as_%_of_their_mean": 3.7}, {"r²SCAN_wavenumber_cm⁻¹": 1016, "degeneracy": 1, "lies": "in the gap between the host's phonon bands, from 861 to 1062 cm⁻¹", "motion": "H#1 moves across its bond to O#2: a bend, or wag.", "shares_of_its_kinetic_energy": {"H#1": 0.75, "O#4": 0.05, "O#2": 0.04, "Si#5": 0.03}, "moves_for_a_longest_of_1": {"H#1": "-0.54 -0.83 0.13", "O#2": "0.05 0.03 0.01", "O#4": "-0.03 0.06 -0.01"}, "direction_of_H#1's_move": "83° from the c axis", "isotopes_in_r²SCAN": [{"change": "D in place of H at H#1", "no_value": "It then mixes with other modes, or no longer counts as local."}], "by_method_with_72_sites_and_one_k_point_cm⁻¹": {"r²SCAN": 1025, "HSE06": 1035, "RPBE": 1017}, "methods'_range_as_%_of_their_mean": 1.8}, {"r²SCAN_wavenumber_cm⁻¹": 925, "degeneracy": 1, "lies": "in the gap between the host's phonon bands, from 861 to 1062 cm⁻¹", "motion": "It's mostly a motion of other atoms, with under a tenth of its kinetic energy on H#1.", "shares_of_its_kinetic_energy": {"O#2": 0.53, "Si#5": 0.38}, "moves_for_a_longest_of_1": {"H#1": "-0.22 0.35 -0.27", "O#2": "0.24 0.86 -0.45", "O#4": "-0.04 0.09 0.01", "Si#5": "-0.15 -0.57 0.26"}, "by_method_with_72_sites_and_one_k_point_cm⁻¹": {"r²SCAN": 912, "HSE06": 923, "RPBE": 880}, "methods'_range_as_%_of_their_mean": 4.8}], "light_atoms_in_r²SCAN": [{"atom": "H#1", "neighbours_Å": {"O#2": 0.981}, "nearest_N_O_or_F_that_it_faces": "O#4, at 2.01 Å from it and 2.64 Å from O#2, with an angle of 120° at the H", "principal_axes": [{"axis": "-0.66 0.37 -0.65", "force_constant_eV/Å²": 42.3, "own_wavenumber_cm⁻¹": 3380, "quartiles_cm⁻¹": [3480, 3480, 3480]}, {"axis": "0.59 0.80 -0.14", "force_constant_eV/Å²": 3.62, "own_wavenumber_cm⁻¹": 989, "quartiles_cm⁻¹": [1020, 1020, 1020]}, {"axis": "-0.47 0.48 0.74", "force_constant_eV/Å²": 1.1, "own_wavenumber_cm⁻¹": 544, "quartiles_cm⁻¹": [510, 570, 610]}], "harmonic_zero_point_energy_saved_by_D_meV": 86}], "bonds_by_method_with_72_sites_and_one_k_point_Å": {"H#1–O#2": {"r²SCAN": 0.974, "HSE06": 0.97, "RPBE": 0.979}, "H#1···O#4": {"r²SCAN": 2.318, "HSE06": 2.309, "RPBE": 2.39}}, "host_crystal": {"primitive_cell_Å": ["4.9192 0.0000 0.0000", "-2.4596 4.2602 0.0000", "0.0000 0.0000 5.4160"], "supercell_matrices": {"144 sites": [[-2, 1, 0], [-2, -3, 0], [2, 1, 2]], "72 sites": [[-1, -2, -1], [1, 2, -1], [2, 0, -1]]}}, "run_times": ["r²SCAN relaxation, force constants and local modes, in VASP, in the small cell (73 atoms): 4,447 s on 16 vCPUs (AMD EPYC).", "r²SCAN relaxation, force constants and local modes, in VASP, in the main cell (145 atoms): 7,684 s on 16 vCPUs (AMD EPYC).", "r²SCAN relaxation and displacements, in VASP, in the small cell (73 atoms): 1,410 s on 16 vCPUs (AMD EPYC).", "HSE06 relaxation and displacements, in VASP, in the small cell (73 atoms): 3,683 s on 16 vCPUs (AMD EPYC).", "PBEsol relaxation and displacements, in VASP, in the small cell (73 atoms): 544 s on 16 vCPUs (Intel Xeon).", "RPBE relaxation and displacements, in VASP, in the small cell (73 atoms): 419 s on 16 vCPUs (AMD EPYC).", "r²SCAN single point at another spin, in VASP, in the small cell (73 atoms): 249 s on 16 vCPUs (AMD EPYC)."]}